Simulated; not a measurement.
{"property": "local vibrational modes of a defect", "host": "α-quartz SiO₂", "formula": "SiO2", "defect": "P on a site of O", "symbol": "P_O", "charge": "+1", "space_group_of_the_host": "P3_221", "series": ["Local modes of an atom on a site of O in α-quartz SiO₂", "Local modes of P_O in α-quartz SiO₂, by charge", "Local modes of P_O(+1) across hosts"], "method": "Every value is calculated by DFT, and not measured, in the plane-wave PAW program VASP 6.6.1, and is in the meta-GGA r²SCAN unless it's under another method's name. The cell has 72 sites, on the lattice of r²SCAN in our DFT code, with one mean-value k-point, a cutoff of 500 eV and the PAW files O_GW_new, P_GW and Si. Its charge has a uniform background, and its forces no correction for that. Each run began with a rough one in PBEsol, from neutral atoms, whose mismatch in charge can set off a BRMIX warning there. The form and spin that it starts from were the lowest at this charge in HSE06, in a search of many sites, shapes and spins in our DFT code, in which this charge is stable for some Fermi levels. That leaves out states whose carrier spreads into the host's bands. Such a search misses a lower form in about 4% of cases. r²SCAN relaxed that start, and moved the light atom (P#1) by ±0.02 Å along three axes. The other force constants began as the perfect supercell's in r²SCAN, with guessed springs for new bonds. Those that a local mode needs were then calculated, by further moves along it, until at least 95% of it lay along calculated moves. That analysis is by our own code. To compare methods, the screened hybrid HSE06 and the GGAs PBEsol and RPBE were each set to relax the defect in that cell, and to move one light atom there along its stiffest axis. All keep that one lattice. Each method's own would change its values. There is no dispersion term, spin–orbit coupling, temperature or zero-point expansion of the lattice.", "lab_check": "For modes of heavier atoms, r²SCAN passed a check against 45 measured lines in semiconductors, with none in an oxide. It found no mode for one. Its harmonic values of the rest were 2.0% off on average and 9% at worst, and its changes between defects in one host were 8% off, with the right sign in 269 of the 270 that were over 3%. HSE06 was about 2% off, and PBEsol and RPBE 3 to 4% too low. Over both H and heavier atoms, 45 isotope shifts were 4.6% off. Most of the measured lines were read in abstracts, reviews and tables, and no mode in a gap of the host's bands was among them.", "known_error": "In 95 defects in oxides, nitrides and other crystals with wide gaps, a cell of about twice this size changed local modes by 0.5% on average and 2.6% at most, but for one that relaxed otherwise. A 2×2×2 k-mesh changed those of about 120 defects by 0.2% on average and 3% at most. Harder PAW files at 950 eV changed 115 defects' modes by 0.5% on average and 7% at most. Moving every atom changed three defects' by at most 0.2%. A mode near a band's edge can count as local in one cell and not in another, and one can be missed if it's weakly localised, above all in a gap, or if it lies mostly on a displaced neighbour. Under 1,000 cm⁻¹ HSE06's values, which come from its forces, are now and then rough. ", "definitions": "A local mode here lies outside the perfect crystal's phonon bands (over 1% above their top, or in a gap and 2.5% clear of them), and has at least 30% of its kinetic energy on the light atoms and their neighbours. The defect's other atoms may have modes of their own, which are given apart, and only where they were calculated and lie over 2% above the bands. The point group is that of the atoms within about 3 Å of the defect, to 0.05 Å. Modes that it makes degenerate are given as one, at their mean, since the cell's shape and its k-points can split them, and can lower the point group too. Wavenumbers are harmonic unless they're called anharmonic, and are for each element's commonest isotope. Whether a mode shows in infrared absorption or Raman scattering isn't calculated. A light atom's force constants and own wavenumbers are with every other atom held, along its three principal axes, and aren't lines of a spectrum. Its quartiles are those of the wavenumbers among which its kinetic energy along that axis is shared once all atoms move. Inside the host's bands these are rough, since they rest mostly on the perfect crystal's force constants, and are no sharp lines. A small v is a vacancy.", "notes": ["In the search another spin lay within about 0.1 eV, so its spin is undecided."], "structure_in_r²SCAN": {"shape": "One P lies 0.54 Å from a 2-fold site of O, with 2 Si at 2.20 to 2.23 Å.", "point_group": "C1", "atoms_Å": {"P#1": "0.000 0.000 0.000", "Si#2": "-1.904 0.810 0.761", "Si#3": "1.238 1.102 -1.488"}, "largest_force_left_eV/Å": 0.009}, "electrons_in_r²SCAN": {"net_spin_μB": 2, "moments_in_the_atoms'_spheres_μB": {"P#1": 0.91}, "least_gap_within_one_spin_at_the_k_point_eV": 2.2, "energies_of_other_net_spins_above_it_unrelaxed_eV": {"0 μB, with every electron paired (opposed spins weren't tried, and may lie lower)": 0.66, "4 μB": 6.53}}, "top_of_the_host's_phonon_bands_in_r²SCAN": "1226 cm⁻¹, from the force constants of a perfect cell of 144 sites. Those lack the long-range field of the longest longitudinal optical waves, which may lie higher, or in a gap. Without that field a gap among the optical bands can also close, and a mode in it then isn't listed.", "local_modes": "In r²SCAN none was found about P#1, whose motion is shared among the host's own modes, or only weakly localised.", "light_atoms_in_r²SCAN": [{"atom": "P#1", "neighbours_Å": {"Si#2": 2.204, "Si#3": 2.227}, "angle_between_them_°": 122, "principal_axes": [{"axis": "-0.84 -0.02 0.55", "force_constant_eV/Å²": 21.0, "own_wavenumber_cm⁻¹": 430, "quartiles_cm⁻¹": [290, 480, 500]}, {"axis": "0.28 -0.87 0.39", "force_constant_eV/Å²": 9.13, "own_wavenumber_cm⁻¹": 283, "quartiles_cm⁻¹": [180, 260, 340]}, {"axis": "0.47 0.49 0.74", "force_constant_eV/Å²": 2.29, "own_wavenumber_cm⁻¹": 142, "quartiles_cm⁻¹": [70, 100, 150]}]}], "own_wavenumber_of_P#1_along_its_stiffest_axis": {"by_method_cm⁻¹": {"r²SCAN": 430, "HSE06": 432, "PBEsol": 412, "RPBE": 424}, "methods'_range_as_%_of_their_mean": 4.8}, "bonds_by_method_Å": {"mean from P#1 to Si#2 and Si#3": {"r²SCAN": 2.216, "HSE06": 2.217, "PBEsol": 2.222, "RPBE": 2.216}}, "host_crystal": {"primitive_cell_Å": ["4.9192 0.0000 0.0000", "-2.4596 4.2602 0.0000", "0.0000 0.0000 5.4160"], "supercell_matrices": {"72 sites": [[-1, -2, -1], [1, 2, -1], [2, 0, -1]]}}, "run_times": ["r²SCAN relaxation, force constants and local modes, in VASP, in the small cell (72 atoms): 1,424 s on 16 vCPUs (AMD EPYC).", "HSE06 relaxation and displacements, in VASP, in the small cell (72 atoms): 3,170 s on 32 vCPUs (AMD EPYC).", "PBEsol relaxation and displacements, in VASP, in the small cell (72 atoms): 519 s on 16 vCPUs (Intel Xeon).", "RPBE relaxation and displacements, in VASP, in the small cell (72 atoms): 581 s on 16 vCPUs (AMD EPYC).", "r²SCAN single point at another spin, in VASP, in the small cell, 2 runs (72 atoms): 46 to 121 s each on 16 vCPUs (AMD EPYC)."]}